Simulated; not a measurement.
{"property": "how strain changes a point defect's energies", "host": "bixbyite In2O3", "formula": "In2O3", "defect": "Te on a site of O", "symbol": "Te_O", "method": "Plane-wave PAW DFT, in a supercell of 160 sites with one k-point away from Γ, Gaussian smearing of 0.01 eV and no symmetry, at 0 K and without vibrations, dispersion or spin–orbit coupling. Each charge starts from its own lowest site, structure and spin, which a search of many sites, rebonded shapes and random moves had found in r²SCAN and HSE06, without strain. HSE06 relaxed the atoms to 0.005 eV/Å without strain, and to 0.01 at each strain of the series. DD-r²SCAN and r²SCAN each moved the atoms again, without strain. Each method has its own lattice and elastic constants, and its cutoff's middle is 510 eV in HSE06, 570 eV in DD-r²SCAN and 570 eV in r²SCAN. DD-r²SCAN is a dielectric-dependent global hybrid on r²SCAN, whose 23.2% of exact exchange is the inverse of r²SCAN's optical permittivity. Each relaxed cell was searched for lower electronic states. A strained one starts from the unstrained structure and magnetic order, so another form may come lower under strain. Dipoles come from the stress less the perfect supercell's, averaged over the defect's own symmetry. Charged formation energies have Kumagai and Oba's correction, with r²SCAN's static permittivity and its slope in the strain. Their dipoles take the band edge's own slope, in place of the program's estimated offset.", "known_error": "Against measurements, and as a share of their mean size, HSE06 missed the volumes of 12 dopants in Si, Ge, GaAs and diamond by 20% on average, the pressure shifts of 16 levels in Si, Ge, GaAs and InP by 19%, and the traceless dipoles of 6 defects in Si and diamond by 26%, with every clear sign right. Most of those levels' shifts are largely the band's own. No other host was checked, and so no oxide or nitride.", "definitions": "Strain and stress are positive in tension. The conventional cell's a lies along x and its b in the plane of x and y, and tensors are listed as xx, yy, zz, yz, xz and xy. The elastic dipole is minus the formation energy's slope in the strain, with the atoms' chemical potentials fixed. The relaxation volume is that energy's slope in the pressure, where 1 Å³ is 6.24 meV/GPa. It's the crystal's change of volume at a fixed number of sites. An atom's listed neighbours are only its nearest, and may leave out bonds that are over about a tenth longer. A charged defect's values depend on where its electrons go, and have the Fermi level tied to the valence band's top unless they name the conduction band. Where a strain splits either edge, dipoles and slopes take its mean, while the series takes the highest valence state and the lowest conduction one. Under biaxial strain the crystal is a film on the named plane with a free face, and under uniaxial stress a bar along the named direction with free sides, both by linear elasticity. Slopes are for the printed orientation under each equivalent plane or direction. The series takes at each sign the one that lowers the energy most, as if the defect could turn. Each charge is oriented and turned by itself, so the difference of two charges' printed slopes needn't be a level's. The values hold only for the printed form and its copies under the host's symmetry. Any form on an unlike site or along an unlike bond wasn't strained, though it can lie close in energy and have slopes of the other sign.", "notes": ["By the search it can also take the charge +4 and +6, at which it wasn't strained."], "host_crystal": {"space_group": "Ia-3", "a_b_c_Å": {"HSE06": [10.139, 10.139, 10.139], "DD-r²SCAN": [10.079, 10.079, 10.079], "r²SCAN": [10.157, 10.157, 10.157]}, "volume_per_atom_Å3": {"HSE06": 13.03, "DD-r²SCAN": 12.8, "r²SCAN": 13.1}, "bulk_modulus_GPa": {"HSE06": 171, "DD-r²SCAN": 186, "r²SCAN": 169}, "elastic_constants_in_HSE06_GPa": {"C11": 260, "C12": 127, "C44": 67}, "band_gap_eV": {"HSE06": 2.64, "DD-r²SCAN": 3.67, "r²SCAN": 1.67}, "gap_under_pressure_meV_per_GPa": {"HSE06": 37.1, "DD-r²SCAN": 35.6, "r²SCAN": 33.7}, "dipole_to_add_per_unit_charge_for_the_conduction_band_in_HSE06_eV": [6.3, 6.3, 6.3, 0.0, 0.0, 0.0]}, "states": [{"charge": 2, "net_spin_μB": 0, "structure_in_HSE06": {"point_group_within_0.1_Å": "1", "in_words": "One Te has 1 O at 1.96 Å, 1 In at 2.59 Å and 2 In at 2.77 to 2.80 Å, and lies 0.97 Å from a site of O, which in the perfect crystal has 4 neighbours at a mean 2.18 Å. One In lies between the sites, with 4 O at 2.04 to 2.16 Å and 1 Te at 2.59 Å. A site of In, which in the perfect crystal has 6 neighbours at a mean 2.19 Å, is empty, with 1 Te at 1.65 Å and 5 O at 2.26 to 2.48 Å from its middle. The host's other largest moves are In by 0.35 Å.", "nearest_atoms_Å": ["Te -0.19 0.29 -1.37", "In 0.09 -0.15 1.18", "O 1.17 -1.09 -1.56", "O 1.38 -1.68 1.51", "O -1.22 1.42 1.57", "O -1.56 -1.54 1.15", "O 1.75 1.23 1.15", "In -0.08 2.58 -2.93", "In -2.53 -0.20 -2.83"]}, "Bader_charges_and_volumes_in_HSE06": "Te +0.22 e and 26.1 Å³; In +1.75 e and 11.9 Å³; the perfect host's In +1.97 e and 12.1 Å³; the perfect host's O -1.32 e and 13.6 Å³", "elastic_dipole_eV": {"HSE06": [22.7, 21.4, 32.2, 1.2, -2.8, 1.8], "DD-r²SCAN": [24.1, 22.8, 32.8, 1.5, -3.2, 2.0], "r²SCAN": [22.9, 21.6, 31.8, 1.1, -2.7, 1.8]}, "relaxation_volume_Å3": {"HSE06": 23.9, "DD-r²SCAN": 22.9, "r²SCAN": 24.1}, "relaxation_volume_with_the_Fermi_level_at_the_conduction_band_Å3": {"HSE06": 35.7, "DD-r²SCAN": 34.3, "r²SCAN": 34.9}, "slopes_of_the_formation_energy": {"meV_per_%_of_biaxial_strain": {"(0 0 1)": {"HSE06": -128, "DD-r²SCAN": -138, "r²SCAN": -126}, "(0 1 0)": {"HSE06": -340, "DD-r²SCAN": -338, "r²SCAN": -331}, "(1 0 0)": {"HSE06": -314, "DD-r²SCAN": -312, "r²SCAN": -306}}, "meV_per_%_of_strain_under_uniaxial_stress": {"[1 1 0]": {"HSE06": -67, "DD-r²SCAN": -74, "r²SCAN": -67}, "[1 -1 0]": {"HSE06": -19, "DD-r²SCAN": -21, "r²SCAN": -19}, "[1 0 -1]": {"HSE06": -152, "DD-r²SCAN": -158, "r²SCAN": -149}, "[1 0 1]": {"HSE06": -77, "DD-r²SCAN": -75, "r²SCAN": -77}, "[0 1 -1]": {"HSE06": -90, "DD-r²SCAN": -88, "r²SCAN": -89}, "[0 1 1]": {"HSE06": -122, "DD-r²SCAN": -127, "r²SCAN": -119}}}}, {"charge": 0, "net_spin_μB": 0, "structure_in_HSE06": {"point_group_within_0.1_Å": "1", "in_words": "One Te has 4 In at 2.52 to 2.72 Å, 1 O at 2.71 Å and 1 O at 3.00 Å, and lies 0.47 Å from a site of O, which in the perfect crystal has 4 neighbours at a mean 2.18 Å. The host's other largest moves are In by 0.62 Å, In by 0.40 Å and In by 0.32 Å.", "nearest_atoms_Å": ["Te 0.00 0.00 0.00", "In 0.81 2.22 0.85", "In 0.74 -1.48 -2.03", "In -2.10 -1.50 0.52", "O 1.82 0.12 2.00", "In -1.53 1.29 -1.85", "O -0.65 -2.80 -0.87"]}, "Bader_charges_and_volumes_in_HSE06": "Te -0.51 e and 27.8 Å³", "elastic_dipole_eV": {"HSE06": [26.7, 32.0, 26.3, 4.8, 0.4, 3.6], "DD-r²SCAN": [28.4, 33.6, 27.8, 5.4, 0.8, 4.2], "r²SCAN": [26.3, 31.5, 25.8, 4.9, 0.7, 4.0]}, "relaxation_volume_Å3": {"HSE06": 26.5, "DD-r²SCAN": 25.8, "r²SCAN": 26.4}, "slopes_of_the_formation_energy": {"meV_per_%_of_biaxial_strain": {"(0 0 1)": {"HSE06": -330, "DD-r²SCAN": -340, "r²SCAN": -321}, "(0 1 0)": {"HSE06": -217, "DD-r²SCAN": -223, "r²SCAN": -205}, "(1 0 0)": {"HSE06": -323, "DD-r²SCAN": -328, "r²SCAN": -310}}, "meV_per_%_of_strain_under_uniaxial_stress": {"[1 1 0]": {"HSE06": -159, "DD-r²SCAN": -172, "r²SCAN": -162}, "[1 -1 0]": {"HSE06": -64, "DD-r²SCAN": -62, "r²SCAN": -57}, "[1 0 -1]": {"HSE06": -68, "DD-r²SCAN": -66, "r²SCAN": -60}, "[1 0 1]": {"HSE06": -79, "DD-r²SCAN": -87, "r²SCAN": -79}, "[0 1 -1]": {"HSE06": -46, "DD-r²SCAN": -42, "r²SCAN": -41}, "[0 1 1]": {"HSE06": -172, "DD-r²SCAN": -184, "r²SCAN": -171}}}}], "levels": [{"transition": "(+2/0)", "above_the_valence_band_eV": {"HSE06": 2.19, "DD-r²SCAN": 2.68, "r²SCAN": 1.48}, "growth_of_its_distance_from_the_valence_band_meV_per_GPa": {"HSE06": 8, "DD-r²SCAN": 9, "r²SCAN": 7}, "growth_of_its_distance_from_the_conduction_band_meV_per_GPa": {"HSE06": 29, "DD-r²SCAN": 26, "r²SCAN": 27}}], "agreement_of_the_methods": "Each of the defect's volumes and slopes has 3 methods. Of the 23 that aren't close to zero, they agree on every sign, and their range is a median 7% of the largest size. They agree on the order of the charges' volumes.", "series_in_HSE06": {"hydrostatic_pressure": {"volume_change_%": [-1.5, 0.0, 1.5], "pressure_GPa": [2.66, 0.0, -2.47], "band_gap_eV": [2.734, 2.637, 2.543], "charge_+2": {"change_in_formation_energy_meV": [381, 0, -375], "the_same_at_the_conduction_band_meV": [574, 0, -564], "mean_distance_from_Te_to_its_1_nearest_O_Å": [1.954, 1.956, 1.958]}, "charge_0": {"change_in_formation_energy_meV": [428, 0, -422], "mean_distance_from_Te_to_its_4_nearest_In_Å": [2.612, 2.623, 2.634]}, "(+2/0)_above_the_valence_band_eV": [2.213, 2.189, 2.166]}, "biaxial_strain_on_(0 0 1)_unless_another_is_named": {"strain_%": [-2.0, -1.0, 0.0, 1.0, 2.0], "stress_GPa": [-5.54, -2.7, 0.0, 2.56, 4.99], "volume_change_per_unit_strain": 1.02, "band_gap_eV": [2.72, 2.685, 2.637, 2.558, 2.467], "rise_of_the_valence_top_beyond_its_mean_slope_meV": [38, 15, 0, 13, 33], "charge_+2": {"plane": ["(0 0 1)", "(0 0 1)", null, "(0 1 0)", "(0 1 0)"], "change_in_formation_energy_meV": [305, 154, 0, -314, -625], "the_same_at_the_conduction_band_meV": [470, 249, 0, -473, -966], "mean_distance_from_Te_to_its_1_nearest_O_Å": [1.952, 1.954, 1.956, 1.957, 1.958]}, "charge_0": {"plane": ["(0 1 0)", "(0 1 0)", null, "(0 0 1)", "(0 0 1)"], "change_in_formation_energy_meV": [425, 215, 0, -333, -673], "mean_distance_from_Te_to_its_4_nearest_In_Å": [2.616, 2.62, 2.623, 2.632, 2.642]}, "(+2/0)_above_the_valence_band_eV": [2.249, 2.219, 2.189, 2.18, 2.165]}, "uniaxial_stress_along_[1 1 0]_unless_another_is_named": {"strain_%": [-1.0, 0.0, 1.0], "stress_GPa": [-1.81, 0.0, 1.74], "volume_change_per_unit_strain": 0.35, "band_gap_eV": [2.654, 2.637, 2.612], "rise_of_the_valence_top_beyond_its_mean_slope_meV": [5, 0, 3], "charge_+2": {"direction": ["[1 -1 0]", null, "[1 0 -1]"], "change_in_formation_energy_meV": [26, 0, -145], "the_same_at_the_conduction_band_meV": [60, 0, -196], "mean_distance_from_Te_to_its_1_nearest_O_Å": [1.955, 1.956, 1.954]}, "charge_0": {"direction": ["[0 1 -1]", null, "[0 1 1]"], "change_in_formation_energy_meV": [39, 0, -175], "mean_distance_from_Te_to_its_4_nearest_In_Å": [2.617, 2.623, 2.624]}, "(+2/0)_above_the_valence_band_eV": [2.195, 2.189, 2.174]}}, "run_times": ["HSE06 relaxation and search for lower states of the perfect supercell, in the DFT code (160 atoms): 33 s on one H200.", "HSE06 relaxation and search for lower states, in the DFT code, 2 runs (160 atoms): 36 to 43 s each on one H100.", "HSE06 relaxations and searches for lower states under strain of the perfect supercell, in the DFT code (160 atoms): 53 s on one H100.", "HSE06 relaxations and searches for lower states under strain of the perfect supercell, in the DFT code, 6 runs (160 atoms): 51 to 116 s each on one H200.", "HSE06 relaxations and searches for lower states under strain, in the DFT code, 2 runs (160 atoms): 220 to 221 s each on one H100.", "DD-r²SCAN relaxation and search for lower states of the perfect supercell, in the DFT code (160 atoms): 50 s on one H100.", "DD-r²SCAN relaxation and search for lower states, in the DFT code, 2 runs (160 atoms): 45 to 51 s each on one H100.", "r²SCAN relaxation and search for lower states of the perfect supercell, in the DFT code (160 atoms): 91 s on 16 vCPUs (AMD EPYC).", "r²SCAN relaxation and search for lower states, in the DFT code, 2 runs (160 atoms): 93 to 149 s each on 16 vCPUs (AMD EPYC, Intel Xeon)."]}